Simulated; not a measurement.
{"formula": "La2GdSbO7", "space_group": "Imma", "property": "band gap", "method": {"name": "HSE06, without phonons or spin–orbit coupling, but for the values that name the coupling", "program": "dft", "known_error": "In our tests on crystals other than halides to which it gave 4 to 6 eV, HSE06 missed 14 measured band gaps by 0.4 eV on average, nearly always too narrow, and 28 edges of absorption by as much, either way."}, "notes": ["That is with the moments along c, and is only an estimate, since a magnet's band edges may be other states in the two methods.", "Coordinates of k are in the reciprocal axes of the conventional cell.", "The remaining notes are on the crystal's structure and ground state.", "r²SCAN can choose the wrong magnetic order, or give one to a crystal that really has none."], "values": {"band_gap_eV": 4.38, "gap_type": "indirect", "valence_top_at": "zone-boundary point k = (0, 0, 1)", "conduction_bottom_at": "Γ", "least_direct_gap_eV": 4.54, "least_direct_gap_at": "Γ", "band_gap_with_spin_orbit_eV": 4.36}, "structure": {"cell": {"a": 7.663, "b": 7.784, "c": 10.943}, "sites": [["La", "4a", 0, 0, 0], ["La", "4c", 0.25, 0.25, 0.25], ["Gd", "4d", 0.25, 0.25, 0.75], ["Sb", "4b", 0, 0, 0.5], ["O", "4e", 0, 0.25, 0.13], ["O", "4e", 0, 0.25, 0.4477], ["O", "4e", 0, 0.25, 0.861], ["O", "16j", 0.1897, 0.0216, 0.6228]], "relaxed_in": "r²SCAN", "starting_structure": "a guess, made by putting other elements into another crystal's structure, and relaxing or resizing it with learned potentials"}, "ground_state": {"method": "r²SCAN", "program": "dft", "energy_above_hull_meV_per_atom": 4, "band_gap_eV": 3.33, "band_gap_with_spin_orbit_eV": 3.31, "magnetic_order": "antiferromagnetic"}, "notes_on_the_results": {"notes": ["The gap with spin–orbit coupling is HSE06's, less the 0.02 eV that the coupling takes from the gap in r²SCAN on this structure."]}, "run_times": {"this_property": ["HSE06 single point with band energies (22 atoms, 16 k-points, bands at 2 k-points, spin-polarised): 18 s on 16 vCPUs (AMD EPYC)."]}}